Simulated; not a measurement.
{"formula": "FrCuPuTe3", "space_group": "Cmcm", "property": "orbital make-up of the electronic states", "method": {"name": "r²SCAN+rVV10, with Löwdin's projections of the states", "program": "our DFT code", "known_error": "In our tests on 61 crystals, our DFT code and VASP agreed within 0.05 eV on a centre and 1 point on a share nine times in ten, but another choice of orbitals often changes a share by 10 to 60% of itself, and typically moves a centre by 0.1 eV, or by 0.3 for an early metal's d and 0.7 for a metal's p."}, "notes": ["Our DFT code projects the states on free atoms' orbitals, made orthogonal by Löwdin's method, and our own script averages over energy, so counts and shares are approximate.", "A shell's centre is the mean energy of the middle 80% of its filled states, over all its element's atoms, and its marks are the means around their 10% and 90% points. Its count includes its share of the bonds, so a formally empty shell has one too.", "Energies are from the valence-band top, and states are counted down to −12 eV, or −17 for Pu 6d, Te 5s and Te 5p. A shell may have gaps between its marks, so its centre is a mean and needn't be a level. Weight in a distant band can pull a mark far out, and the centre too.", "In reality the 5f states of Pu are much changed by spin–orbit coupling and by correlation, which are left out, so their figures are only a rough guide.", "The shares of the highest filled and the lowest empty state are means over any states that are degenerate with them. Those within 0.3 eV can differ, since a flatter band nearby can outweigh that state.", "The rest of the states lies in shells that aren't named, such as most elements' outer s, or in no orbital, as between the atoms. Most metals' empty p shells aren't projected on, so their neighbours' counts and shares take in part of that weight.", "The d shell of Pu is wide enough to take in part of the neighbours' states, so its weight in the filled states can be too high.", "These states are calculated without spin–orbit coupling, which would split Te 5p.", "The remaining notes are on the crystal's structure and ground state.", "Nearly all the compounds of Fr from which the hull is built are copies of like elements' compounds, so a missing competing phase is likelier than usual.", "A partly filled 5f shell has several states in r²SCAN, and a calculation can end in one that is up to 0.1 eV per atom above the lowest, with another gap and another ranking of the magnetic orders.", "Spin–orbit coupling, which is left out, splits the 5f bands of plutonium, and may change the band gap markedly.", "r²SCAN+rVV10 can choose the wrong magnetic order, or give one to a crystal that really has none."], "caution": "The crystal's structure or ground state is in some doubt; see the notes after the results.", "values": {"filled_shells": {"Cu 3d": {"electrons_per_atom": 9.8, "centre_eV": -2.11, "lower_mark_eV": -2.9, "upper_mark_eV": -0.8}, "Pu 6d": {"electrons_per_atom": 2.5, "centre_eV": null, "lower_mark_eV": null, "upper_mark_eV": -0.9}, "Pu 5f": {"electrons_per_atom": 5.2, "centre_eV": -1.29, "lower_mark_eV": -2.1, "upper_mark_eV": -0.3}, "Te 5s": {"electrons_per_atom": 1.7, "centre_eV": -10.53, "lower_mark_eV": -11.1, "upper_mark_eV": -8.4}, "Te 5p": {"electrons_per_atom": 4.5, "centre_eV": -2.01, "lower_mark_eV": -3.6, "upper_mark_eV": -0.5}}, "shares_within_0.3_eV_of_the_valence_band_top_percent": {"Pu 5f": 41, "Te 5p": 41, "Cu 3d": 13, "Pu 6d": 2, "the rest": 2}, "shares_within_0.3_eV_of_the_conduction_band_bottom_percent": {"Pu 5f": 75, "Te 5p": 18, "Cu 3d": 3, "Pu 6d": 2, "the rest": 2}, "shares_of_the_highest_filled_state_percent": {"Pu 5f": 81, "Te 5p": 13, "Cu 3d": 6, "the rest": 1}, "shares_of_the_lowest_empty_state_percent": {"Pu 5f": 69, "Te 5p": 21, "Cu 3d": 6, "Pu 6d": 3, "the rest": 1}}, "structure": {"cell": {"a": 4.383, "b": 16.986, "c": 11.443}, "sites": [["Fr", "4c", 0, 0.2582, 0.25], ["Cu", "4c", 0, 0.5344, 0.25], ["Pu", "4a", 0, 0, 0], ["Te", "4c", 0, 0.9444, 0.25], ["Te", "8f", 0, 0.3812, 0.5604]], "relaxed_in": "r²SCAN+rVV10", "starting_structure": "a guess, made by putting other elements into another crystal's structure, with its cell estimated from like compounds, by learned potentials and a fit to DFT's volumes"}, "ground_state": {"method": "r²SCAN+rVV10", "program": "our DFT code", "energy_above_hull_meV_per_atom": 0, "magnetic_order": "antiferromagnetic"}, "notes_on_the_results": {"notes": ["Part of Pu 6d lies far down, among the s bands, which pull its lower mark down to −10.6 eV, and can pull its centre too, which comes out at −3.56 eV, so neither is given as a value.", "The remaining notes are on the crystal's structure and ground state.", "The ground state's moments on plutonium are the spins alone, without the orbital moments that spin–orbit coupling brings. The real moments on plutonium, and their order, may be quite different, or they may vanish.", "In r²SCAN+rVV10, a gap as narrow as this crystal's is often half the real one, or less."]}, "run_times": {"this_property": ["Our DFT code, r²SCAN+rVV10 single point with density of states (48 atoms, 36 k-points, 140-point k-mesh for the density of states, spin-polarised): 13 min on 32 vCPUs (Intel Xeon)."]}}